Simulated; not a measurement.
{"subject": "Diffusion of the Si vacancy along the (011) twin boundary of TiSi2 (C54)", "series": ["Vacancies, alone or with a guest, diffusing along the (011) twin boundary of TiSi2 (C54), in which the moving element changes", "Diffusion of the Si vacancy along grain boundaries of TiSi2 (C54), in which the boundary changes"], "method": "Plane-wave PAW r²SCAN, at a cutoff of 360 eV, with no spin–orbit coupling, zero-point energy, tunnelling or entropy. The periodic cell has 192 sites and one defect, 11.2 Å from its images. Its size is fixed, as are the atoms at its second boundary, 12.0 Å away. The perfect crystal's cell has 96 sites, and meshes that are about as dense. A learned potential proposed the defect's forms and the hops between them, some of several atoms at once, within about 4.5 Å of the boundary. An optimiser of ours then relaxed on r²SCAN's forces the forms that might be lowest, and the forms and saddles of the lowest routes, aiming at 0.03 eV/Å, on 4 k-points and with a Gaussian smearing of 0.25 eV. Those runs had no spin. Each relaxed hop was traced from end to end, in steps that move no atom by more than about 1 Å, so a short one may have no points but its ends and its top. No frequencies were calculated. Each energy is a single point on 22 k-points, with a search for lower electronic states, extrapolated from a smearing of 0.15 eV. There the program solves a few k-points and interpolates to the rest, and the search's trials take a coarser mesh. The other methods are such single points on r²SCAN's deciding structures, on 22 k-points, scaled to their own volume of TiSi2: PBEsol (330 eV, lengths × 0.996) and RPBE (330 eV, lengths × 1.0114). Lengths, charges and moments are r²SCAN's. A route is a chain of hops that carries the defect on without end, at least partly along the named direction, and its migration barrier is its highest point over that defect's lowest form. Either element could hop into the vacancy, making antisites near it (up to three in the search's starts), so the defect is any such group that lacks one Si atom, and it travels whole. Routes that need a second vacancy are left out. The clean boundary has the crystal's composition, and a strongly bound defect may mean that a real one doesn't. Each migration barrier counts from the lowest state in its own cell, so where the boundary binds the mover it can have a higher one than the crystal and still carry more.", "known_errors": "In random cases without a gap, a second search, twice as hard and on another potential, changed the easiest direction's value by 0.03 eV on average (2% of the mean value), and by over 0.1 eV in 4 of 32, and the other direction's by 0.02 eV on average (1% of the mean value), and by over 0.1 eV in 3 of 32. In tests, mostly of metals' grain boundaries, a new search in a cell of about twice the area changed the easiest direction's value by 0.15 eV on average (8% of the mean value), and by over 0.1 eV in 7 of 12, and the other direction's by 0.13 eV on average (6% of the mean value), and by over 0.1 eV in 3 of 11. One ordered boundary or interface at 0 K isn't a real one, which is more disordered and has many routes. ", "lab_check": "Too few measurements could be compared to pass or fail our migration barriers in conducting compounds. The mean error of r²SCAN was 1.56 eV for 3 loosely measured activation energies of guests in films of TiN (205% of their size, with all of ours too high). Such measurements disagree widely, and a film may have open gaps between its grains.", "clean_boundary": {"method": "r²SCAN", "crystal": "C54", "disorientation_deg": 88.03, "energy_J_m2": 0.273, "excess_volume_A": 0.12, "work_of_separation_J_m2": 3.71, "roomiest_hole_radius_A": 2.19, "roomiest_hole_radius_in_the_bulk_A": 1.74, "repeat_in_coincidence_cells": 1, "found_by": "A search of 1,394 trials on interatomic potentials, ranked by the learned PET-MAD, varied the grains' slide, the boundary's number of atoms and its repeat, at the crystal's composition. r²SCAN relaxed the lowest candidates, and this is the lowest of those that ended soundly, or the simplest that ties with it."}, "in_the_perfect_crystal": [{"defect": "the Si vacancy", "searched": {"PET-MAD": {"starts": 250, "forms": 206, "paths": 24}, "r²SCAN": {"forms": 7, "paths": 1}}, "forms": [{"form": "A", "emptiest_Si_site_before_it_was_emptied": {"neighbours_A": {"Si": [2.52, 2.52, 2.67, 2.79, 2.79, 3.19, 3.19, 3.19, 3.19], "Ti": [2.55, 2.55, 2.74, 2.74, 2.78]}, "next_atom_beyond_those_A": 4.18, "Voronoi_volume_A3": 13.9}, "nearest_atom_to_that_site_now_A": 2.52, "over_the_lowest_form_eV": {"r²SCAN": 0.0}}, {"form": "B", "antisites": ["Ti on Si, 2.8 Å from the empty site"], "element_of_the_empty_site": "Ti", "emptiest_Ti_site_before_it_was_emptied": {"neighbours_A": {"Si": [2.55, 2.55, 2.55, 2.55, 2.74, 2.74, 2.74, 2.74, 2.78, 2.78], "Ti": [3.19, 3.19, 3.19, 3.19]}, "next_atom_beyond_those_A": 4.18, "Voronoi_volume_A3": 14.0}, "nearest_atom_to_that_site_now_A": 2.24, "over_the_lowest_form_eV": {"r²SCAN": 1.74}}, {"form": "C", "antisites": ["Ti on Si, 2.7 Å from the empty site"], "element_of_the_empty_site": "Ti", "emptiest_Ti_site_before_it_was_emptied": {"neighbours_A": {"Si": [2.55, 2.55, 2.55, 2.55, 2.74, 2.74, 2.74, 2.74, 2.78, 2.78], "Ti": [3.19, 3.19, 3.19, 3.19]}, "next_atom_beyond_those_A": 4.18, "Voronoi_volume_A3": 14.0}, "nearest_atom_to_that_site_now_A": 2.36, "over_the_lowest_form_eV": {"r²SCAN": 1.93}}, {"form": "D", "antisites": ["Ti on Si, 4.2 Å from the empty site"], "element_of_the_empty_site": "Ti", "emptiest_Ti_site_before_it_was_emptied": {"neighbours_A": {"Si": [2.55, 2.55, 2.55, 2.55, 2.74, 2.74, 2.74, 2.74, 2.78, 2.78], "Ti": [3.19, 3.19, 3.19, 3.19]}, "next_atom_beyond_those_A": 4.18, "Voronoi_volume_A3": 14.0}, "nearest_atom_to_that_site_now_A": 2.41, "over_the_lowest_form_eV": {"r²SCAN": 2.28}}, {"form": "E", "antisites": ["Si on Ti, 2.7 Å from the empty site"], "atoms_between_sites": ["Ti"], "element_of_the_empty_site": "Si", "emptiest_Si_site_before_it_was_emptied": {"neighbours_A": {"Si": [2.52, 2.52, 2.67, 2.79, 2.79, 3.19, 3.19, 3.19, 3.19], "Ti": [2.55, 2.55, 2.74, 2.74, 2.78]}, "next_atom_beyond_those_A": 4.18, "Voronoi_volume_A3": 13.9}, "nearest_atom_to_that_site_now_A": 1.78, "host_atoms_well_off_their_sites": 1, "over_the_lowest_form_eV": {"r²SCAN": 2.68}}, {"form": "F", "antisites": ["Si on Ti, 5.5 Å from the empty site"], "atoms_between_sites": ["Si", "Si", "Si", "Ti"], "element_of_the_empty_site": "Si", "emptiest_Si_site_before_it_was_emptied": {"neighbours_A": {"Si": [2.52, 2.52, 2.67, 2.79, 2.79, 3.19, 3.19, 3.19, 3.19], "Ti": [2.55, 2.55, 2.74, 2.74, 2.78]}, "next_atom_beyond_those_A": 4.18, "Voronoi_volume_A3": 13.9}, "nearest_atom_to_that_site_now_A": 1.53, "host_atoms_well_off_their_sites": 4, "over_the_lowest_form_eV": {"r²SCAN": 2.68}}], "main_hops": [{"hop": 1, "between_forms": ["A", "A"], "atoms_that_move_A": [["Si", 2.64]], "Si_at_the_top": {"neighbours_A": {"Si": [2.3, 2.41], "Ti": [2.5, 2.52, 2.55, 2.71]}, "next_atom_beyond_those_A": 3.17, "Voronoi_volume_A3": 16.7, "Bader_charge_e": -0.75}, "top_over_its_two_ends_eV": {"r²SCAN": [0.39, 0.39]}, "top_over_the_lowest_form_eV": {"r²SCAN": 0.39}}], "lowest_route_in_any_direction": {"hops_in_a_repeat": 2, "repeat_A": 4.78, "highest_hop": 1, "migration_barrier_eV": {"r²SCAN": 0.39, "PBEsol": 0.48, "RPBE": 0.41}}}], "at_the_boundary": [{"defect": "the Si vacancy", "searched": {"PET-MAD": {"starts": 785, "forms": 255, "paths": 75}, "r²SCAN": {"forms": 8, "paths": 5, "further_tops_looked_at": 3}}, "forms": [{"form": "A", "emptiest_Si_site_before_it_was_emptied": {"height_A": 1.15, "neighbours_A": {"Si": [2.31, 2.47, 2.7, 2.71], "Ti": [2.48, 2.59, 2.66, 2.79, 2.84]}, "next_atom_beyond_those_A": 3.07, "Voronoi_volume_A3": 14.1}, "nearest_atom_to_that_site_now_A": 2.2, "over_the_lowest_form_eV": {"r²SCAN": 0.0}}, {"form": "B", "emptiest_Si_site_before_it_was_emptied": {"height_A": 1.99, "neighbours_A": {"Si": [2.47, 2.57, 2.7, 2.71, 2.72, 3.2, 3.2, 3.25], "Ti": [2.57, 2.58, 2.75, 2.76, 2.77]}, "next_atom_beyond_those_A": 3.91, "Voronoi_volume_A3": 14.1}, "nearest_atom_to_that_site_now_A": 1.58, "host_atoms_well_off_their_sites": 1, "over_the_lowest_form_eV": {"r²SCAN": 0.24}}, {"form": "C", "emptiest_Si_site_before_it_was_emptied": {"height_A": 3.98, "neighbours_A": {"Si": [2.51, 2.57, 2.72, 2.78, 2.81, 3.07, 3.19, 3.19, 3.19], "Ti": [2.54, 2.54, 2.72, 2.76, 2.78]}, "next_atom_beyond_those_A": 4.18, "Voronoi_volume_A3": 14.0}, "nearest_atom_to_that_site_now_A": 2.51, "over_the_lowest_form_eV": {"r²SCAN": 0.24}}, {"form": "D", "emptiest_Si_site_before_it_was_emptied": {"height_A": 1.99, "neighbours_A": {"Si": [2.47, 2.57, 2.7, 2.71, 2.72, 3.2, 3.2, 3.25], "Ti": [2.57, 2.58, 2.75, 2.76, 2.77]}, "next_atom_beyond_those_A": 3.91, "Voronoi_volume_A3": 14.1}, "nearest_atom_to_that_site_now_A": 2.44, "over_the_lowest_form_eV": {"r²SCAN": 0.35}}, {"form": "E", "emptiest_Si_site_before_it_was_emptied": {"height_A": 1.15, "neighbours_A": {"Si": [2.31, 2.47, 2.7, 2.71], "Ti": [2.48, 2.59, 2.66, 2.79, 2.84]}, "next_atom_beyond_those_A": 3.07, "Voronoi_volume_A3": 14.1}, "nearest_atom_to_that_site_now_A": 1.48, "host_atoms_well_off_their_sites": 3, "over_the_lowest_form_eV": {"r²SCAN": 0.86}}, {"form": "F", "antisites": ["Ti on Si, 2.5 Å from the empty site"], "element_of_the_empty_site": "Ti", "emptiest_Ti_site_before_it_was_emptied": {"height_A": 3.03, "neighbours_A": {"Si": [2.48, 2.54, 2.54, 2.57, 2.66, 2.72, 2.76, 2.76, 2.77, 2.79], "Ti": [3.18, 3.2, 3.2, 3.24]}, "next_atom_beyond_those_A": 4.16, "Voronoi_volume_A3": 13.9}, "nearest_atom_to_that_site_now_A": 2.2, "over_the_lowest_form_eV": {"r²SCAN": 1.51}}, {"form": "G", "antisites": ["Ti on Si, 2.7 Å from the empty site"], "element_of_the_empty_site": "Ti", "emptiest_Ti_site_before_it_was_emptied": {"height_A": 3.03, "neighbours_A": {"Si": [2.48, 2.54, 2.54, 2.57, 2.66, 2.72, 2.76, 2.76, 2.77, 2.79], "Ti": [3.18, 3.2, 3.2, 3.24]}, "next_atom_beyond_those_A": 4.16, "Voronoi_volume_A3": 13.9}, "nearest_atom_to_that_site_now_A": 2.12, "over_the_lowest_form_eV": {"r²SCAN": 1.55}}, {"form": "H", "atoms_between_sites": ["Si", "Ti"], "element_of_the_empty_site": "Ti", "emptiest_Ti_site_before_it_was_emptied": {"height_A": 0.0, "neighbours_A": {"Si": [2.58, 2.58, 2.59, 2.59, 2.75, 2.75, 2.79, 2.79, 2.84, 2.84], "Ti": [3.22, 3.22, 3.24, 3.24]}, "next_atom_beyond_those_A": 4.2, "Voronoi_volume_A3": 15.1}, "nearest_atom_to_that_site_now_A": 1.84, "host_atoms_well_off_their_sites": 2, "over_the_lowest_form_eV": {"r²SCAN": 1.61}}], "main_hops": [{"hop": 1, "between_forms": ["A", "B"], "atoms_that_move_A": [["Si", 1.51]], "Si_at_the_top": {"height_A": 1.4, "neighbours_A": {"Si": [2.32], "Ti": [2.5, 2.54, 2.62, 2.66]}, "next_atom_beyond_those_A": 3.01, "Voronoi_volume_A3": 17.1, "Bader_charge_e": -0.78}, "top_over_its_two_ends_eV": {"r²SCAN": [0.39, 0.15]}, "top_over_the_lowest_form_eV": {"r²SCAN": 0.39}}, {"hop": 2, "between_forms": ["D", "B"], "atoms_that_move_A": [["Si", 1.28]], "Si_at_the_top": {"height_A": 1.12, "neighbours_A": {"Si": [2.33, 2.71, 2.9, 2.99], "Ti": [2.49, 2.56, 2.61, 2.62]}, "next_atom_beyond_those_A": 3.31, "Voronoi_volume_A3": 16.3, "Bader_charge_e": -0.71}, "top_over_its_two_ends_eV": {"r²SCAN": [0.1, 0.21]}, "top_over_the_lowest_form_eV": {"r²SCAN": 0.45}}, {"hop": 3, "between_forms": ["A", "D"], "atoms_that_move_A": [["Si", 2.45]], "Si_at_the_top": {"height_A": 1.66, "neighbours_A": {"Si": [2.31, 2.44, 2.85], "Ti": [2.49, 2.55, 2.57, 2.73]}, "next_atom_beyond_those_A": 3.18, "Voronoi_volume_A3": 16.4, "Bader_charge_e": -0.71}, "top_over_its_two_ends_eV": {"r²SCAN": [0.62, 0.27]}, "top_over_the_lowest_form_eV": {"r²SCAN": 0.62}}, {"hop": 4, "between_forms": ["A", "D"], "atoms_that_move_A": [["Si", 2.46]], "Si_at_the_top": {"height_A": 1.34, "neighbours_A": {"Si": [2.47, 2.67, 2.81, 2.88], "Ti": [2.47, 2.48, 3.03]}, "next_atom_beyond_those_A": 3.13, "Voronoi_volume_A3": 17.5, "Bader_charge_e": -0.48}, "top_over_its_two_ends_eV": {"r²SCAN": [0.77, 0.42]}, "top_over_the_lowest_form_eV": {"r²SCAN": 0.77}}], "lowest_route_along_[100]": {"hops_in_a_repeat": 3, "repeat_A": {"[100]": 4.78, "[01-1]": 0.0}, "highest_hop": 3, "migration_barrier_eV": {"r²SCAN": 0.62, "PBEsol": 0.65, "RPBE": 0.59}}, "lowest_route_along_[01-1]": {"hops_in_a_repeat": 4, "repeat_A": {"[100]": 0.0, "[01-1]": 5.92}, "highest_hop": 4, "migration_barrier_eV": {"r²SCAN": 0.77, "PBEsol": 0.7, "RPBE": 0.66}}}], "result": {"in the perfect crystal": {"migration_barrier_eV": {"r²SCAN": 0.39, "PBEsol": 0.48, "RPBE": 0.41}}, "along [100]": {"migration_barrier_eV": {"r²SCAN": 0.62, "PBEsol": 0.65, "RPBE": 0.59}}, "along [01-1]": {"migration_barrier_eV": {"r²SCAN": 0.77, "PBEsol": 0.7, "RPBE": 0.66}}, "segregation_energy_eV_negative_if_bound": {"r²SCAN": -0.36, "PBEsol": -0.41, "RPBE": -0.36}, "easiest_top_over_the_lowest_state_in_the_perfect_crystal_eV": {"r²SCAN": 0.25, "PBEsol": 0.24, "RPBE": 0.24}, "easiest_direction_less_the_perfect_crystal_eV": {"r²SCAN": 0.23, "PBEsol": 0.17, "RPBE": 0.19}, "agreement": "The methods agree on the sign. In r²SCAN, PBEsol and RPBE the migration barrier is higher along the boundary. They span 0.06 eV, or 26% of the largest.", "with_the_segregation_energy_counted": {"about": "That difference plus the segregation energy is the change in the activation energy of the flux that this defect carries, while it's dilute and in equilibrium with the perfect crystal. A strongly bound one soon fills its sites, and then gains less. Another defect may carry more.", "easiest_direction_less_the_perfect_crystal_eV": {"r²SCAN": -0.14, "PBEsol": -0.24, "RPBE": -0.17}, "agreement": "The methods agree on the sign. In r²SCAN, PBEsol and RPBE that flux has a lower activation energy along the boundary. They span 0.10 eV, or 42% of the largest."}, "log10_rates": {"about": "The common logarithm of (kT/h) exp(−E/kT), per second, with that migration barrier as E. The prefactor is assumed, and entropies and correlation are left out, so it may be off by a few powers of ten. It's for a defect that is already there.", "at_100_C": {"easiest direction": {"r²SCAN": 4.5, "PBEsol": 4.1, "RPBE": 4.9, "spread": 0.8}, "perfect crystal": {"r²SCAN": 7.6, "PBEsol": 6.4, "RPBE": 7.4, "spread": 1.2}}, "at_400_C": {"easiest direction": {"r²SCAN": 8.5, "PBEsol": 8.3, "RPBE": 8.7, "spread": 0.4}, "perfect crystal": {"r²SCAN": 10.2, "PBEsol": 9.6, "RPBE": 10.1, "spread": 0.6}}}}, "structures": {"of": "the Si vacancy, at the boundary, relaxed in r²SCAN", "cell_A": [[9.5577, 5.9227, 0.0], [-9.5577, 5.9227, 0.0], [0.0, 0.0, 23.9105]], "boundary_at_z_A": 11.96, "symbols": "Ti Ti Ti Ti Ti Ti Ti Ti Si Si Si Si Si Si Si Si Si Si Si Si Si Si Si Si Si Si Si Si Si Si Si Si Si Si Si Si Si Si Si Si Ti Ti Ti Ti Ti Ti Ti Ti Ti Ti Ti Ti Ti Ti Ti Ti Ti Ti Ti Ti Ti Ti Ti Ti Ti Ti Ti Ti Ti Ti Ti Ti Ti Ti Ti Ti Ti Ti Ti Ti Ti Ti Ti Ti Ti Ti Ti Ti Ti Ti Ti Ti Ti Ti Ti Ti Si Si Si Si Si Si Si Si Si Si Si Si Si Si Si Si Si Si Si Si Si Si Si Si Si Si Si Si Si Si Si Si Si Si Si Si Si Si Si Si Si Si Si Si Si Si Si Si Si Si Si Si Si Si Si Si Si Si Si Si Si Si Si Si Si Si Si Si Si Si Si Si Si Si Si Si Si Si Si Si Si Si Si Si Si Si Si Si Si Si Si Si Si Si Si", "lowest_form_A": [[-4.14, 10.6, 0.0], [-0.64, 7.63, 0.0], [0.64, 4.67, 0.0], [4.14, 1.71, 0.0], [0.64, 10.6, 0.0], [4.14, 7.63, 0.0], [5.42, 10.6, 0.0], [8.92, 7.63, 0.0], [-1.78, 11.53, 1.15], [-3.0, 8.57, 1.15], [-0.6, 9.53, 1.99], [-4.18, 6.57, 1.99], [-0.6, 9.53, 21.92], [-4.18, 6.57, 21.92], [-3.0, 8.57, 22.76], [-1.78, 11.53, 22.76], [3.0, 5.61, 1.15], [1.78, 2.65, 1.15], [4.18, 3.61, 1.99], [0.6, 0.65, 1.99], [4.18, 3.61, 21.92], [0.6, 0.65, 21.92], [1.78, 2.65, 22.76], [3.0, 5.61, 22.76], [3.0, 11.53, 1.15], [1.78, 8.57, 1.15], [4.18, 9.53, 1.99], [0.6, 6.57, 1.99], [4.18, 9.53, 21.92], [0.6, 6.57, 21.92], [1.78, 8.57, 22.76], [3.0, 11.53, 22.76], [7.78, 11.53, 1.15], [6.56, 8.57, 1.15], [8.95, 9.53, 1.99], [5.38, 6.57, 1.99], [8.95, 9.53, 21.92], [5.38, 6.57, 21.92], [6.56, 8.57, 22.76], [7.78, 11.53, 22.76], [-1.78, 7.5, 3.03], [-3.0, 10.46, 3.03], [-0.6, 7.4, 5.99], [-4.18, 10.36, 5.98], [-2.98, 10.26, 8.96], [-1.78, 7.28, 8.9], [-0.65, 7.15, 11.98], [-4.16, 10.14, 11.94], [-2.99, 10.26, 14.96], [-1.78, 7.31, 14.99], [-4.18, 10.36, 17.93], [-0.6, 7.4, 17.93], [-1.78, 7.5, 20.88], [-3.0, 10.46, 20.88], [3.0, 1.57, 3.03], [1.78, 4.54, 3.03], [4.18, 1.48, 5.98], [0.6, 4.44, 5.98], [1.79, 4.34, 8.92], [3.02, 1.39, 8.93], [4.13, 1.24, 11.95], [0.63, 4.21, 11.95], [1.78, 4.34, 14.99], [2.99, 1.38, 14.98], [0.6, 4.44, 17.93], [4.18, 1.48, 17.93], [3.0, 1.58, 20.88], [1.78, 4.53, 20.88], [3.0, 7.5, 3.03], [1.78, 10.46, 3.03], [4.18, 7.4, 5.98], [0.58, 10.36, 6.0], [1.78, 10.26, 8.92], [2.99, 7.31, 8.93], [4.14, 7.16, 11.96], [0.62, 10.12, 11.94], [1.78, 10.26, 14.98], [3.0, 7.31, 14.98], [0.59, 10.36, 17.93], [4.18, 7.4, 17.93], [3.0, 7.5, 20.88], [1.78, 10.46, 20.88], [7.78, 7.5, 3.03], [6.56, 10.46, 3.03], [8.97, 7.4, 5.98], [5.37, 10.36, 5.97], [6.56, 10.26, 8.92], [7.78, 7.34, 8.92], [8.92, 7.16, 11.95], [5.41, 10.13, 11.96], [6.56, 10.27, 14.98], [7.78, 7.31, 14.98], [5.37, 10.36, 17.93], [8.96, 7.4, 17.93], [7.78, 7.5, 20.88], [6.56, 10.46, 20.88], [-4.19, 8.43, 3.98], [-0.59, 11.39, 3.98], [-1.79, 9.44, 5.03], [-2.99, 6.48, 5.02], [-1.8, 11.3, 6.94], [-2.99, 8.32, 6.93], [-4.19, 6.38, 7.98], [-0.62, 9.36, 8.05], [-4.11, 8.23, 10.0], [-0.6, 11.2, 9.91], [-2.98, 6.22, 10.8], [-3.01, 6.24, 13.11], [-1.75, 9.22, 13.0], [-4.16, 8.23, 13.93], [-0.61, 11.18, 13.95], [-0.59, 9.34, 15.93], [-4.19, 6.37, 15.93], [-2.99, 8.32, 16.97], [-1.79, 11.28, 16.97], [-2.99, 6.48, 18.89], [-1.79, 9.44, 18.89], [-0.59, 11.39, 19.93], [-4.19, 8.43, 19.93], [0.59, 2.51, 3.98], [4.19, 5.47, 3.98], [2.99, 3.52, 5.03], [1.78, 0.56, 5.03], [3.0, 5.36, 6.94], [1.8, 2.4, 6.94], [0.58, 0.45, 7.99], [4.21, 3.41, 7.99], [0.6, 2.31, 9.96], [4.17, 5.28, 9.96], [3.01, 3.27, 10.8], [1.77, 0.3, 10.79], [1.77, 0.3, 13.1], [2.99, 3.27, 13.1], [0.6, 2.31, 13.95], [4.17, 5.26, 13.94], [4.19, 3.41, 15.93], [0.59, 0.45, 15.93], [1.79, 2.4, 16.98], [2.99, 5.36, 16.98], [1.79, 0.56, 18.89], [2.99, 3.52, 18.89], [4.19, 5.47, 19.93], [0.59, 2.51, 19.93], [0.58, 8.43, 3.98], [4.19, 11.39, 3.98], [2.98, 9.44, 5.03], [1.79, 6.48, 5.03], [2.99, 11.28, 6.94], [1.78, 8.32, 6.94], [0.59, 6.37, 7.98], [4.19, 9.33, 7.98], [0.52, 8.25, 9.99], [4.18, 11.19, 9.96], [3.0, 9.19, 10.8], [1.76, 6.24, 10.79], [1.77, 6.24, 13.1], [3.0, 9.19, 13.1], [0.58, 8.23, 13.96], [4.17, 11.19, 13.95], [4.19, 9.33, 15.93], [0.59, 6.37, 15.93], [1.79, 8.32, 16.97], [2.99, 11.28, 16.98], [1.79, 6.48, 18.89], [2.99, 9.44, 18.89], [4.19, 11.39, 19.93], [0.59, 8.43, 19.93], [5.37, 8.43, 3.98], [8.97, 11.39, 3.98], [7.77, 9.44, 5.02], [6.57, 6.48, 5.02], [7.77, 11.27, 6.92], [6.56, 8.32, 6.93], [5.38, 6.36, 7.99], [8.98, 9.34, 7.97], [5.39, 8.22, 9.97], [8.96, 11.19, 9.96], [7.78, 9.2, 10.8], [6.61, 6.19, 10.8], [6.56, 6.23, 13.1], [7.78, 9.19, 13.11], [5.38, 8.23, 13.95], [8.95, 11.19, 13.95], [8.97, 9.33, 15.94], [5.37, 6.37, 15.93], [6.57, 8.32, 16.98], [7.77, 11.28, 16.98], [6.57, 6.48, 18.89], [7.77, 9.44, 18.89], [8.97, 11.39, 19.93], [5.37, 8.43, 19.93]], "top_of_the_easiest_route_A": [[-4.14, 10.6, 0.0], [-0.64, 7.63, 0.0], [0.64, 4.67, 0.0], [4.14, 1.71, 0.0], [0.64, 10.6, 0.0], [4.14, 7.63, 0.0], [5.42, 10.6, 0.0], [8.92, 7.63, 0.0], [-1.78, 11.53, 1.15], [-3.0, 8.57, 1.15], [-0.6, 9.53, 1.99], [-4.18, 6.57, 1.99], [-0.6, 9.53, 21.92], [-4.18, 6.57, 21.92], [-3.0, 8.57, 22.76], [-1.78, 11.53, 22.76], [3.0, 5.61, 1.15], [1.78, 2.65, 1.15], [4.18, 3.61, 1.99], [0.6, 0.65, 1.99], [4.18, 3.61, 21.92], [0.6, 0.65, 21.92], [1.78, 2.65, 22.76], [3.0, 5.61, 22.76], [3.0, 11.53, 1.15], [1.78, 8.57, 1.15], [4.18, 9.53, 1.99], [0.6, 6.57, 1.99], [4.18, 9.53, 21.92], [0.6, 6.57, 21.92], [1.78, 8.57, 22.76], [3.0, 11.53, 22.76], [7.78, 11.53, 1.15], [6.56, 8.57, 1.15], [8.95, 9.53, 1.99], [5.38, 6.57, 1.99], [8.95, 9.53, 21.92], [5.38, 6.57, 21.92], [6.56, 8.57, 22.76], [7.78, 11.53, 22.76], [-1.78, 7.5, 3.03], [-3.0, 10.46, 3.03], [-0.6, 7.38, 5.98], [-4.18, 10.36, 5.97], [-2.96, 10.25, 8.96], [-1.83, 7.25, 8.87], [-0.66, 7.16, 11.97], [-4.16, 10.14, 11.96], [-2.98, 10.26, 14.97], [-1.77, 7.31, 14.98], [-4.18, 10.37, 17.93], [-0.59, 7.4, 17.93], [-1.78, 7.5, 20.88], [-3.0, 10.46, 20.88], [3.0, 1.57, 3.03], [1.78, 4.53, 3.02], [4.17, 1.47, 5.97], [0.6, 4.45, 5.98], [1.79, 4.34, 8.92], [3.01, 1.39, 8.93], [4.15, 1.24, 11.96], [0.65, 4.2, 11.95], [1.78, 4.35, 14.99], [3.01, 1.39, 14.99], [0.6, 4.45, 17.93], [4.19, 1.48, 17.94], [3.0, 1.58, 20.88], [1.78, 4.54, 20.88], [3.0, 7.5, 3.03], [1.78, 10.46, 3.03], [4.18, 7.4, 5.99], [0.6, 10.36, 5.96], [1.74, 10.25, 8.94], [3.03, 7.28, 8.92], [4.16, 7.15, 11.96], [0.69, 10.18, 11.99], [1.79, 10.27, 14.98], [3.0, 7.31, 14.98], [0.6, 10.37, 17.93], [4.19, 7.4, 17.93], [3.0, 7.5, 20.88], [1.78, 10.46, 20.88], [7.78, 7.5, 3.03], [6.56, 10.45, 3.02], [8.96, 7.39, 5.98], [5.37, 10.36, 5.98], [6.55, 10.26, 8.92], [7.78, 7.33, 8.92], [8.93, 7.19, 11.97], [5.4, 10.12, 11.95], [6.56, 10.27, 14.99], [7.79, 7.31, 14.98], [5.38, 10.37, 17.93], [8.96, 7.4, 17.93], [7.78, 7.5, 20.88], [6.56, 10.46, 20.88], [-4.19, 8.43, 3.98], [-0.59, 11.39, 3.97], [-1.79, 9.44, 5.02], [-3.0, 6.47, 5.01], [-1.78, 11.27, 6.96], [-3.01, 8.32, 6.92], [-4.21, 6.36, 7.98], [-0.6, 9.28, 7.88], [-4.12, 8.24, 9.99], [-0.57, 11.33, 9.99], [-3.0, 6.21, 10.8], [-2.99, 6.24, 13.1], [-1.79, 9.21, 12.99], [-4.16, 8.22, 13.94], [-0.61, 11.18, 13.95], [-0.58, 9.34, 15.93], [-4.18, 6.38, 15.94], [-2.98, 8.33, 16.97], [-1.78, 11.28, 16.98], [-2.99, 6.48, 18.89], [-1.78, 9.44, 18.89], [-0.59, 11.39, 19.93], [-4.19, 8.43, 19.93], [0.59, 2.5, 3.98], [4.19, 5.47, 3.98], [2.99, 3.52, 5.02], [1.79, 0.56, 5.02], [3.0, 5.36, 6.93], [1.79, 2.4, 6.93], [0.59, 0.44, 7.97], [4.21, 3.4, 7.98], [0.61, 2.32, 9.96], [4.17, 5.27, 9.97], [3.02, 3.27, 10.8], [1.8, 0.33, 10.8], [1.78, 0.34, 13.12], [3.0, 3.27, 13.11], [0.6, 2.33, 13.97], [4.18, 5.27, 13.95], [4.2, 3.41, 15.93], [0.59, 0.45, 15.94], [1.79, 2.4, 16.98], [3.0, 5.36, 16.98], [1.79, 0.56, 18.89], [3.0, 3.52, 18.89], [4.19, 5.47, 19.93], [0.59, 2.51, 19.93], [0.58, 8.42, 3.98], [4.19, 11.38, 3.98], [2.98, 9.44, 5.03], [1.79, 6.48, 5.03], [2.97, 11.27, 6.94], [1.77, 8.33, 6.98], [0.6, 6.39, 8.0], [4.18, 9.34, 7.98], [-0.89, 9.07, 10.29], [4.16, 11.17, 9.96], [2.93, 9.14, 10.8], [1.76, 6.24, 10.78], [1.78, 6.24, 13.08], [3.02, 9.19, 13.11], [0.6, 8.24, 13.94], [4.18, 11.19, 13.95], [4.2, 9.33, 15.94], [0.59, 6.38, 15.93], [1.79, 8.32, 16.98], [2.99, 11.28, 16.98], [1.79, 6.48, 18.89], [2.99, 9.44, 18.89], [4.19, 11.39, 19.93], [0.59, 8.43, 19.93], [5.37, 8.43, 3.98], [8.97, 11.38, 3.98], [7.77, 9.44, 5.02], [6.57, 6.48, 5.03], [7.76, 11.26, 6.91], [6.56, 8.32, 6.93], [5.39, 6.35, 7.98], [8.97, 9.34, 7.97], [5.39, 8.22, 9.97], [8.99, 11.23, 9.96], [7.79, 9.21, 10.8], [6.59, 6.2, 10.8], [6.57, 6.23, 13.11], [7.77, 9.2, 13.11], [5.39, 8.23, 13.95], [8.96, 11.2, 13.94], [8.97, 9.34, 15.94], [5.38, 6.37, 15.94], [6.57, 8.32, 16.98], [7.77, 11.29, 16.98], [6.57, 6.48, 18.89], [7.77, 9.44, 18.89], [8.97, 11.39, 19.93], [5.37, 8.43, 19.93]]}, "run_times": ["search for forms and paths on the learned potential PET-MAD (191 atoms): 5,822 s on 16 vCPUs (AMD EPYC).", "r²SCAN relaxations of forms, paths and saddles in the DFT code, 16 runs (95 to 191 atoms): 206 to 1,083 s each on 8 vCPUs (AMD EPYC, Intel Xeon).", "search for forms and paths on the learned potential PET-MAD, 6 runs (95 to 191 atoms): 2 to 901 s each on 8 vCPUs (AMD EPYC, Intel Xeon).", "r²SCAN single point, with a search for lower electronic states, in the DFT code, 13 runs (191 to 192 atoms): 27 to 47 s each on one H200.", "PBEsol stresses of the perfect crystal, for its lattice, in the DFT code (6 atoms): 76 s on 16 vCPUs (AMD EPYC).", "PBEsol single point, with a search for lower electronic states, in the DFT code, 4 runs (191 to 192 atoms): 18 to 26 s each on one H200.", "RPBE stresses of the perfect crystal, for its lattice, in the DFT code (6 atoms): 59 s on 16 vCPUs (AMD EPYC).", "RPBE single point, with a search for lower electronic states, in the DFT code, 4 runs (191 to 192 atoms): 20 to 24 s each on one H200.", "r²SCAN single point, with a search for lower electronic states, in the DFT code, 8 runs (95 to 96 atoms): 278 to 450 s each on 8 vCPUs (AMD EPYC, Intel Xeon).", "PBEsol single point, with a search for lower electronic states, in the DFT code, 3 runs (95 to 96 atoms): 115 to 183 s each on 8 vCPUs (AMD EPYC).", "RPBE single point, with a search for lower electronic states, in the DFT code, 3 runs (95 to 96 atoms): 99 to 159 s each on 8 vCPUs (AMD EPYC)."]}